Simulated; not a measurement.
{"property": "nucleation of a metal on a surface: a small cluster, flat against heaped", "metal": "Ni", "atoms": 5, "substrate": "graphene", "series": ["Ni clusters on graphene, by the number of atoms", "Clusters of 5 atoms on graphene, by the metal", "Clusters of 5 Ni atoms, by the substrate"], "slab": "It's one free-standing layer. Its cell has 50 atoms.", "method": "Plane-wave PAW DFT, with a dipole correction, a 4×4 k-mesh and 0.05 eV of Gaussian smearing, from which the energies are extrapolated to none. r²SCAN+rVV10 (cutoff 510 eV) chose the structures. PBEsol (420 eV) and rev-vdW-DF2 (420 eV) relaxed those again wherever they give a value, with no wider search. Each of these has its own lattice constant. In the DFT code each final energy had a search for lower electronic states with collinear spins, which doesn't try every magnetic order. There is no spin–orbit, zero-point or thermal term, and no vibrations were calculated. The free atom is in each method's lowest state, which needn't be the real atom's.", "search": "The learned potentials PET-MAD-S v1.6.0 and PET-OMat-S v1.0.0 (with D3) and a third one relaxed 470 random, grown and altered starts, and any that split or came within 4.3 Å of its periodic image was dropped. r²SCAN+rVV10 at 450 eV on a 2×2 k-mesh shifted off Γ began to relax 21 of their low structures, and went on with 8, of which 4 had the full settings. A potential also chose some of the relaxations' steps, but every structure here ends on DFT's own forces (at most 0.06 eV/Å, or 0.08 in the other relaxed methods).", "definitions": "A cluster is heaped if an atom sits on top of others, or stands over 1.2 Å above one and clearly further from the slab, so an upright one counts. Any other is called flat, and can be tilted, puckered or even three-dimensional. Either may be a saddle. One under which a bond of the slab has parted counts apart, as reacted. Reactions, alloying and defects weren't searched for. But for their difference, the energies are of the lower of flat and heaped, and a positive binding is a gain.", "known_errors": "This method missed our own marks against measurements. In r²SCAN+rVV10, dimers' binding on metals had a median error of 47% (0.09 eV; always guessing the measured median gives 34%), too strong in 6 of 14, with the right sign in 10 of 11 changes over 0.1 eV. Lone atoms' binding, nearly all on metals, had a median error of 26% (0.53 eV; always guessing the measured median gives 15%), too strong in 21 of 26, with the right sign in 48 of 62 changes over 0.1 eV. Whether the flat cluster of six is the lower gave the observed wetting in 50 of 59 pairs, and wrongly said 'wets' in 9 and 'does not wet' in 0, while guessing that metals alone are wetted gets 50. No nitride, silica or passivated face was among these. A search of twice the effort from another seed, on 25 random pairs of this sort, ended over 0.1 eV lower for 8 of 129 structures and as much higher for 1 (by at most 1.2 eV, or 11% of that one's binding against free atoms). It found 6 forms that the first hadn't, and missed 3. With a denser mesh (and a metal one layer thicker) or a wider sheet, the binding per atom of 12 clusters of four against free atoms moved by at most 0.09 eV (2%). Heaped less flat moved by at most 0.11 eV (10% of its mean size), but for one case whose new search missed the lowest heap, by 2.0 eV.", "doubts": ["Some of these results are doubtful; see the notes after them."], "energies_eV": {"heaped less flat, for the whole cluster (positive if flat is lower)": {"r²SCAN+rVV10": -0.95, "PBEsol": -0.93, "rev-vdW-DF2": -0.95}, "binding per atom, against lone adatoms": {"r²SCAN+rVV10": 1.32, "PBEsol": 1.12, "rev-vdW-DF2": 1.2}, "binding of the last atom, against a lone adatom": {"r²SCAN+rVV10": 1.49, "PBEsol": 1.44, "rev-vdW-DF2": 1.45}, "energy per atom over the bulk metal": {"r²SCAN+rVV10": 2.34, "PBEsol": 2.24, "rev-vdW-DF2": 2.12}, "binding per atom, against free atoms": {"r²SCAN+rVV10": 2.51, "PBEsol": 3.21, "rev-vdW-DF2": 2.76}, "binding against two clusters, of 3 and 2 atoms": {"r²SCAN+rVV10": 2.06, "PBEsol": 3.03, "rev-vdW-DF2": 2.45}}, "agreement_on_the_sign": {"heaped less flat, for the whole cluster (positive if flat is lower)": "all 3 methods agree", "binding per atom, against lone adatoms": "all 3 methods agree"}, "structures_in_r²SCAN+rVV10": {"surface_cell_ang": [[12.27, 0.0], [6.14, 10.63]], "flat": {"shape": "planar", "raised_atoms": 0, "distances_between_neighbours_ang": [2.25, 2.26, 2.32, 2.34, 2.38, 2.4, 2.42], "each_atom's_nearest_in_the_slab_ang": ["C 2.07, C 2.11", "C 2.03, C 2.09", "C 2.15, C 2.20", "C 1.94, C 2.04", "C 2.04, C 2.09"], "heights_over_the_clean_slab's_highest_atom_but_H_ang": [2.07, 2.03, 2.14, 2.01, 2.0], "largest_move_of_a_slab_atom_but_H_ang": 0.17, "bader_charge_e": 0.94, "atoms'_Hirshfeld_moments_muB": [-0.7, 0.7, -0.7, -0.2, 0.8], "moment_of_the_cell_muB": 0.0, "work_function_eV": 4.19, "binding_within_the_cluster_lifted_off_and_frozen_eV": 10.03, "binding_of_that_frozen_cluster_to_the_slab_eV": 1.57, "distance_to_its_periodic_image_ang": 7.6, "atoms_from_its_middle_ang": ["Ni 0.44 -1.58 0.02", "Ni 1.69 0.47 -0.02", "Ni -0.72 0.35 0.09", "Ni -1.90 -1.64 -0.04", "Ni 0.50 2.39 -0.05"], "nearest_slab_atoms_ang": ["C -1.34 -1.35 -1.88", "C 1.14 0.08 -1.93", "C -0.11 2.22 -1.99", "C -2.58 -2.06 -1.92", "C -0.09 -2.07 -1.92", "C 1.14 2.93 -1.96", "C 2.38 0.79 -1.96", "C 1.14 -1.36 -1.95", "C -1.34 0.10 -1.96", "C -0.11 0.79 -1.98", "C 2.38 2.22 -1.98", "C -2.56 -3.48 -1.97", "C -3.80 -1.33 -2.00", "C -1.34 2.93 -2.10", "C 3.60 0.07 -2.04", "C 1.13 4.35 -2.01", "C -0.10 -3.49 -2.03", "C 2.37 -2.06 -2.05", "C -2.57 0.80 -2.08", "C -3.79 0.08 -2.07", "C -1.33 -4.18 -2.02", "C 3.60 -1.34 -2.07", "C -1.33 4.34 -2.11", "C -0.10 5.05 -2.06"]}, "heaped": {"shape": "three-dimensional", "raised_atoms": 1, "distances_between_neighbours_ang": [2.2, 2.23, 2.32, 2.32, 2.34, 2.34, 2.38, 2.38, 3.21, 3.21], "each_atom's_nearest_in_the_slab_ang": ["C 2.03, C 2.08", "C 2.05, C 2.07", "C 3.76", "C 2.05, C 2.07", "C 2.04, C 2.08"], "heights_over_the_clean_slab's_highest_atom_but_H_ang": [2.05, 1.98, 3.74, 1.98, 2.05], "largest_move_of_a_slab_atom_but_H_ang": 0.16, "bader_charge_e": 0.89, "atoms'_Hirshfeld_moments_muB": [0.5, 0.5, 0.4, 0.5, 0.5], "moment_of_the_cell_muB": 2.0, "work_function_eV": 3.62, "binding_within_the_cluster_lifted_off_and_frozen_eV": 10.8, "binding_of_that_frozen_cluster_to_the_slab_eV": 1.76, "distance_to_its_periodic_image_ang": 9.2, "atoms_from_its_middle_ang": ["Ni -0.37 1.57 -0.31", "Ni -1.54 -0.43 -0.38", "Ni -0.04 -0.06 1.38", "Ni 0.40 -1.54 -0.38", "Ni 1.54 0.47 -0.31"], "nearest_slab_atoms_ang": ["C -0.87 1.36 -2.27", "C 1.61 -0.08 -2.27", "C 0.37 -0.80 -2.28", "C -0.88 -0.08 -2.28", "C -2.11 -0.79 -2.34", "C 0.37 -2.22 -2.34", "C 0.36 2.07 -2.20", "C 1.61 1.35 -2.20", "C -2.10 -2.22 -2.34", "C -3.34 -0.07 -2.37", "C 1.61 -2.92 -2.37", "C -0.87 -2.93 -2.34", "C -2.11 2.07 -2.36", "C 2.84 -0.79 -2.36", "C 0.37 3.49 -2.28", "C 2.84 2.06 -2.28", "C 2.83 -2.21 -2.39", "C -3.33 1.35 -2.39", "C -2.09 3.48 -2.38", "C 4.06 -0.07 -2.38", "C -0.86 4.19 -2.35", "C 4.06 1.35 -2.35"]}}, "lone_adatom": {"binding_against_the_free_atom_eV": {"r²SCAN+rVV10": 1.19, "PBEsol": 2.09, "rev-vdW-DF2": 1.55}, "in_r²SCAN+rVV10": {"each_atom's_nearest_in_the_slab_ang": ["C 2.09, C 2.09, C 2.09, C 2.09, C 2.09, C 2.09"], "heights_over_the_clean_slab's_highest_atom_but_H_ang": [1.5], "largest_move_of_a_slab_atom_but_H_ang": 0.03, "bader_charge_e": 0.49, "atoms'_Hirshfeld_moments_muB": [0.0], "moment_of_the_cell_muB": 0.0, "work_function_eV": 3.7}}, "free_atom's_unpaired_electrons": {"r²SCAN+rVV10": 2.0, "PBEsol": 2.0, "rev-vdW-DF2": 2.0}, "bulk_metal_cohesive_energy_eV": {"r²SCAN+rVV10": 4.85, "PBEsol": 5.46, "rev-vdW-DF2": 4.88}, "clean_slab_in_r²SCAN+rVV10": {"work_function_eV": 4.27}, "other_runs": "Those of the lone adatom, the clean slab and the other references are in this pair's record of two atoms, and each smaller cluster's in its own.", "notes_on_the_results": {"doubts": ["The program questioned the state or energy of the free atom in rev-vdW-DF2 (unfinished_search)."]}, "run_times": ["relaxations with a learned potential, and not DFT, 5 runs (55 atoms): 2 to 17 s each on one shared H100.", "search for a cluster's structures on the learned potential PET-MAD-S v1.6.0 (55 atoms): 243 s on 8 vCPUs (AMD EPYC).", "search for a cluster's structures on the learned potential PET-OMat-S v1.0.0 (55 atoms): 318 s on 8 vCPUs (AMD EPYC).", "r²SCAN+rVV10 points of a first look at a cluster, in the DFT code, 9 runs (55 atoms): 71 to 228 s each on 8 vCPUs (AMD EPYC, Intel Xeon).", "r²SCAN+rVV10 points of a first look at a cluster (first steps chosen on PET-OMat-S v1.0.0, corrected to them), in the DFT code, 5 runs (55 atoms): 81 to 149 s each on 8 vCPUs (AMD EPYC, Intel Xeon).", "r²SCAN+rVV10 points of a first look at a cluster (first steps chosen on PET-MAD-S v1.6.0, corrected to them), in the DFT code, 7 runs (55 atoms): 80 to 266 s each on 8 vCPUs (AMD EPYC, Intel Xeon).", "r²SCAN+rVV10 points that relax a cluster (first steps chosen on PET-MAD-S v1.6.0, corrected to them), in the DFT code, 4 runs (55 atoms): 47 to 406 s each on 8 vCPUs (AMD EPYC, Intel Xeon).", "r²SCAN+rVV10 points that relax a cluster, in the DFT code, 3 runs (55 atoms): 106 to 260 s each on 8 vCPUs (AMD EPYC, Intel Xeon).", "r²SCAN+rVV10 points that relax a cluster (first steps chosen on PET-OMat-S v1.0.0, corrected to them), in the DFT code (55 atoms): 368 s on 8 vCPUs (Intel Xeon).", "r²SCAN+rVV10 points that relax a cluster, with the search for lower states (first steps chosen on PET-MAD-S v1.6.0, corrected to them), in the DFT code, 2 runs (55 atoms): 740 to 1,196 s each on 16 vCPUs (AMD EPYC, Intel Xeon).", "r²SCAN+rVV10 points that relax a cluster, with the search for lower states, in the DFT code, 2 runs (55 atoms): 836 to 1,329 s each on 16 vCPUs (AMD EPYC, AMD EPYC 9755).", "PBEsol points that relax a cluster, with the search for lower states (first steps chosen on PET-MAD-S v1.6.0, corrected to them), in the DFT code (55 atoms): 203 s on 16 vCPUs (AMD EPYC).", "rev-vdW-DF2 points that relax a cluster, with the search for lower states (first steps chosen on PET-MAD-S v1.6.0, corrected to them), in the DFT code (55 atoms): 923 s on 16 vCPUs (Intel Xeon).", "r²SCAN+rVV10 single points of a cluster lifted off its slab, with the search for lower states, in the DFT code, 2 runs (5 atoms): 475 to 635 s each on 8 vCPUs (Intel Xeon).", "PBEsol points that relax a cluster, with the search for lower states, in the DFT code (55 atoms): 790 s on 16 vCPUs (Intel Xeon).", "rev-vdW-DF2 points that relax a cluster, with the search for lower states, in the DFT code (55 atoms): 221 s on 16 vCPUs (AMD EPYC)."]}